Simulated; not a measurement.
{"series": "Guests in NbSi₂, between the sites", "what_changes": "the guest", "about": "These values are gathered from the members' own records, and the series may have further members that aren't given here. A pair of members is compared in the methods that have both. The methods disagree on it if two put it in opposite orders, each by more than any stated margin, and it's otherwise too close to tell if one is within that margin. Signs are counted likewise. A percentage is null where the mean size is within the margin. Agreement between methods doesn't show that they're right.", "quantities": [{"quantity": "the solution energy from the guest's element, in eV", "methods_and_checks": ["Calculated in the DFT code at 0 K, at r²SCAN's structures, which began from a learned potential's search. The other methods are single points. These solution energies haven't been checked against measurements."], "members": [{"member": "Li", "r²SCAN": 2.38, "PBEsol": 2.39, "RPBE": 2.39, "optB86b-vdW": 2.3}, {"member": "Be", "r²SCAN": 1.28, "PBEsol": 1.35, "RPBE": 1.29, "optB86b-vdW": 1.26}, {"member": "Na", "note": "In its lowest form the guest has taken a host atom's site, and pushed that atom out.", "r²SCAN": 5.97, "PBEsol": 6.28, "RPBE": 6.1, "optB86b-vdW": 5.88}, {"member": "Mg", "note": "In its lowest form the guest has taken a host atom's site, and pushed that atom out.", "r²SCAN": 4.41, "PBEsol": 4.64, "RPBE": 4.42, "optB86b-vdW": 4.33}, {"member": "Al", "note": "In its lowest form the guest has taken a host atom's site, and pushed that atom out.", "r²SCAN": 3.31, "PBEsol": 3.52, "RPBE": 3.32, "optB86b-vdW": 3.3}, {"member": "Ti", "r²SCAN": 3.75, "PBEsol": 3.87, "RPBE": 3.76, "optB86b-vdW": 3.68}, {"member": "V", "r²SCAN": 3.31, "PBEsol": 3.45, "RPBE": 3.25, "optB86b-vdW": 3.21}, {"member": "Cr", "r²SCAN": 2.96, "PBEsol": 2.81, "RPBE": 2.67, "optB86b-vdW": 2.62}, {"member": "Mn", "r²SCAN": 2.18, "PBEsol": 1.88, "RPBE": 1.84, "optB86b-vdW": 1.74}, {"member": "Fe", "r²SCAN": 1.81, "PBEsol": 1.38, "RPBE": 1.47, "optB86b-vdW": 1.32}, {"member": "Co", "r²SCAN": 1.14, "PBEsol": 0.96, "RPBE": 1.02, "optB86b-vdW": 0.92}, {"member": "Ni", "r²SCAN": 0.84, "PBEsol": 0.92, "RPBE": 0.96, "optB86b-vdW": 0.84}, {"member": "Cu", "r²SCAN": 2.09, "PBEsol": 2.19, "RPBE": 2.24, "optB86b-vdW": 2.13}, {"member": "Zn", "r²SCAN": 3.24, "PBEsol": 3.34, "RPBE": 3.41, "optB86b-vdW": 3.26}, {"member": "Ga", "note": "In its lowest form the guest has taken a host atom's site, and pushed that atom out.", "r²SCAN": 3.45, "PBEsol": 3.58, "RPBE": 3.55, "optB86b-vdW": 3.47}, {"member": "Ge", "note": "In its lowest form the guest has taken a host atom's site, and pushed that atom out.", "r²SCAN": 3.65, "PBEsol": 3.61, "RPBE": 3.64, "optB86b-vdW": 3.54}, {"member": "Mo", "r²SCAN": 4.62, "PBEsol": 4.74, "RPBE": 4.42, "optB86b-vdW": 4.45}, {"member": "Ru", "r²SCAN": 2.43, "PBEsol": 2.64, "RPBE": 2.37, "optB86b-vdW": 2.43}, {"member": "Rh", "r²SCAN": 1.86, "PBEsol": 2.03, "RPBE": 1.86, "optB86b-vdW": 1.89}, {"member": "Pd", "r²SCAN": 2.62, "PBEsol": 2.66, "RPBE": 2.6, "optB86b-vdW": 2.55}, {"member": "Ag", "r²SCAN": 4.96, "PBEsol": 4.84, "RPBE": 4.89, "optB86b-vdW": 4.74}, {"member": "Cd", "note": "In its lowest form the guest has taken a host atom's site, and pushed that atom out.", "r²SCAN": 5.3, "PBEsol": 5.34, "RPBE": 5.32, "optB86b-vdW": 5.15}, {"member": "In", "note": "In its lowest form the guest has taken a host atom's site, and pushed that atom out.", "r²SCAN": 4.68, "PBEsol": 4.83, "RPBE": 4.84, "optB86b-vdW": 4.69}, {"member": "Sn", "note": "In its lowest form the guest has taken a host atom's site, and pushed that atom out.", "r²SCAN": 4.41, "PBEsol": 4.5, "RPBE": 4.47, "optB86b-vdW": 4.39}, {"member": "Sb", "note": "In its lowest form the guest has taken a host atom's site, and pushed that atom out.", "r²SCAN": 4.49, "PBEsol": 4.45, "RPBE": 4.49, "optB86b-vdW": 4.4}, {"member": "Ta", "note": "In its lowest form the guest has taken a host atom's site, and pushed that atom out.", "r²SCAN": 4.62, "PBEsol": 4.79, "RPBE": 4.59, "optB86b-vdW": 4.61}, {"member": "W", "r²SCAN": 5.19, "PBEsol": 5.3, "RPBE": 4.97, "optB86b-vdW": 4.98}, {"member": "Re", "r²SCAN": 3.86, "PBEsol": 4.1, "RPBE": 3.76, "optB86b-vdW": 3.81}, {"member": "Os", "r²SCAN": 3.04, "PBEsol": 3.31, "RPBE": 2.97, "optB86b-vdW": 3.04}, {"member": "Ir", "r²SCAN": 2.15, "PBEsol": 2.42, "RPBE": 2.14, "optB86b-vdW": 2.2}, {"member": "Pt", "r²SCAN": 2.15, "PBEsol": 2.41, "RPBE": 2.19, "optB86b-vdW": 2.22}, {"member": "Au", "r²SCAN": 4.02, "PBEsol": 4.07, "RPBE": 4.01, "optB86b-vdW": 3.95}], "agreement": {"margin": 0.05, "all methods": {"on_each_member's_sign": {"agree": 32, "disagree": 0}, "on_each_pair's_order": {"agree": 464, "disagree": 8, "too_close_to_tell": 24}}, "PBEsol against r²SCAN": {"on_each_member's_sign": {"agree": 32, "disagree": 0}, "on_each_pair's_order": {"agree": 472, "disagree": 3, "too_close_to_tell": 21}, "mean_difference": 0.0759, "mean_absolute_difference_as_percent_of_the_mean_size": 4.7, "mean_absolute_difference_in_changes_between_members_as_percent_of_their_mean_size": 11.7}, "RPBE against r²SCAN": {"on_each_member's_sign": {"agree": 32, "disagree": 0}, "on_each_pair's_order": {"agree": 476, "disagree": 5, "too_close_to_tell": 15}, "mean_difference": -0.0297, "mean_absolute_difference_as_percent_of_the_mean_size": 2.8, "mean_absolute_difference_in_changes_between_members_as_percent_of_their_mean_size": 9.3}, "optB86b-vdW against r²SCAN": {"on_each_member's_sign": {"agree": 32, "disagree": 0}, "on_each_pair's_order": {"agree": 481, "disagree": 2, "too_close_to_tell": 13}, "mean_difference": -0.0897, "mean_absolute_difference_as_percent_of_the_mean_size": 3.2, "mean_absolute_difference_in_changes_between_members_as_percent_of_their_mean_size": 9.1}}}, {"quantity": "the migration barrier as an interstitial, along the easiest direction, in eV", "methods_and_checks": ["Calculated in the DFT code at 0 K, at r²SCAN's structures, which began from a learned potential's search. The other methods are single points. Interstitials' barriers in compounds haven't been checked against measurements."], "members": [{"member": "Li", "r²SCAN": 1.12, "PBEsol": 1.21, "RPBE": 1.06, "optB86b-vdW": 1.12}, {"member": "Be", "r²SCAN": 1.7, "PBEsol": 1.7, "RPBE": 1.6, "optB86b-vdW": 1.67}, {"member": "Na", "note": "In its lowest form the guest has taken a host atom's site, and pushed that atom out.", "r²SCAN": 0.68, "PBEsol": 0.67, "RPBE": 0.59, "optB86b-vdW": 0.64}, {"member": "Mg", "note": "In its lowest form the guest has taken a host atom's site, and pushed that atom out.", "r²SCAN": 1.01, "PBEsol": 0.93, "RPBE": 0.93, "optB86b-vdW": 0.96}, {"member": "Al", "note": "In its lowest form the guest has taken a host atom's site, and pushed that atom out.", "r²SCAN": 0.78, "PBEsol": 0.69, "RPBE": 0.69, "optB86b-vdW": 0.7}, {"member": "Ti", "r²SCAN": 0.56, "PBEsol": 0.49, "RPBE": 0.47, "optB86b-vdW": 0.5}, {"member": "V", "r²SCAN": 1.1, "PBEsol": 1.06, "RPBE": 1.06, "optB86b-vdW": 1.13}, {"member": "Cr", "r²SCAN": 1.77, "PBEsol": 1.67, "RPBE": 1.63, "optB86b-vdW": 1.64}, {"member": "Mn", "r²SCAN": 1.82, "PBEsol": 1.92, "RPBE": 1.86, "optB86b-vdW": 1.91}, {"member": "Fe", "r²SCAN": 2.13, "PBEsol": 2.33, "RPBE": 2.16, "optB86b-vdW": 2.27}, {"member": "Co", "r²SCAN": 2.46, "PBEsol": 2.48, "RPBE": 2.35, "optB86b-vdW": 2.43}, {"member": "Ni", "r²SCAN": 2.24, "PBEsol": 2.16, "RPBE": 2.02, "optB86b-vdW": 2.13}, {"member": "Cu", "r²SCAN": 1.55, "PBEsol": 1.51, "RPBE": 1.37, "optB86b-vdW": 1.46}, {"member": "Zn", "r²SCAN": 0.79, "PBEsol": 0.76, "RPBE": 0.65, "optB86b-vdW": 0.73}, {"member": "Ga", "note": "In its lowest form the guest has taken a host atom's site, and pushed that atom out.", "r²SCAN": 0.67, "PBEsol": 0.56, "RPBE": 0.6, "optB86b-vdW": 0.61}, {"member": "Ge", "note": "In its lowest form the guest has taken a host atom's site, and pushed that atom out.", "r²SCAN": 0.9, "PBEsol": 0.79, "RPBE": 0.81, "optB86b-vdW": 0.83}, {"member": "Mo", "r²SCAN": 0.87, "PBEsol": 0.8, "RPBE": 0.83, "optB86b-vdW": 0.87}, {"member": "Ru", "r²SCAN": 1.71, "PBEsol": 1.73, "RPBE": 1.72, "optB86b-vdW": 1.75}, {"member": "Rh", "r²SCAN": 1.78, "PBEsol": 1.71, "RPBE": 1.67, "optB86b-vdW": 1.7}, {"member": "Pd", "r²SCAN": 1.34, "PBEsol": 1.28, "RPBE": 1.22, "optB86b-vdW": 1.28}, {"member": "Ag", "r²SCAN": 0.73, "PBEsol": 0.76, "RPBE": 0.62, "optB86b-vdW": 0.73}, {"member": "Cd", "note": "In its lowest form the guest has taken a host atom's site, and pushed that atom out.", "r²SCAN": 1.23, "PBEsol": 1.1, "RPBE": 1.12, "optB86b-vdW": 1.12}, {"member": "In", "note": "In its lowest form the guest has taken a host atom's site, and pushed that atom out.", "r²SCAN": 2.01, "PBEsol": 1.89, "RPBE": 1.88, "optB86b-vdW": 1.87}, {"member": "Sn", "note": "In its lowest form the guest has taken a host atom's site, and pushed that atom out.", "r²SCAN": 2.27, "PBEsol": 2.2, "RPBE": 2.13, "optB86b-vdW": 2.15}, {"member": "Sb", "note": "In its lowest form the guest has taken a host atom's site, and pushed that atom out.", "r²SCAN": 2.44, "PBEsol": 2.37, "RPBE": 2.27, "optB86b-vdW": 2.32}, {"member": "Ta", "note": "In its lowest form the guest has taken a host atom's site, and pushed that atom out.", "r²SCAN": 1.0, "PBEsol": 0.88, "RPBE": 0.85, "optB86b-vdW": 0.86}, {"member": "W", "r²SCAN": 0.85, "PBEsol": 0.77, "RPBE": 0.82, "optB86b-vdW": 0.86}, {"member": "Re", "r²SCAN": 1.42, "PBEsol": 1.38, "RPBE": 1.38, "optB86b-vdW": 1.41}, {"member": "Os", "r²SCAN": 1.77, "PBEsol": 1.74, "RPBE": 1.75, "optB86b-vdW": 1.78}, {"member": "Ir", "r²SCAN": 1.93, "PBEsol": 1.79, "RPBE": 1.8, "optB86b-vdW": 1.81}, {"member": "Pt", "r²SCAN": 1.69, "PBEsol": 1.52, "RPBE": 1.52, "optB86b-vdW": 1.55}, {"member": "Au", "r²SCAN": 1.17, "PBEsol": 1.04, "RPBE": 0.99, "optB86b-vdW": 1.05}], "agreement": {"margin": 0.05, "all methods": {"on_each_member's_sign": {"agree": 32, "disagree": 0}, "on_each_pair's_order": {"agree": 445, "disagree": 7, "too_close_to_tell": 44}}, "PBEsol against r²SCAN": {"on_each_member's_sign": {"agree": 32, "disagree": 0}, "on_each_pair's_order": {"agree": 451, "disagree": 5, "too_close_to_tell": 40}, "mean_difference": -0.05, "mean_absolute_difference_as_percent_of_the_mean_size": 5.5, "mean_absolute_difference_in_changes_between_members_as_percent_of_their_mean_size": 12.5}, "RPBE against r²SCAN": {"on_each_member's_sign": {"agree": 32, "disagree": 0}, "on_each_pair's_order": {"agree": 458, "disagree": 4, "too_close_to_tell": 34}, "mean_difference": -0.0959, "mean_absolute_difference_as_percent_of_the_mean_size": 7.1, "mean_absolute_difference_in_changes_between_members_as_percent_of_their_mean_size": 10.7}, "optB86b-vdW against r²SCAN": {"on_each_member's_sign": {"agree": 32, "disagree": 0}, "on_each_pair's_order": {"agree": 456, "disagree": 5, "too_close_to_tell": 35}, "mean_difference": -0.0516, "mean_absolute_difference_as_percent_of_the_mean_size": 5.0, "mean_absolute_difference_in_changes_between_members_as_percent_of_their_mean_size": 11.8}}}]}